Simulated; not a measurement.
{"material": "I4/m Nb₄N₅(001) on P-4m2 HgCdTe₂(100) [zincblende (110)]", "family": "metals on semiconductors and insulators", "design": {"substrate": "HgCdTe2", "film": "Nb4N5", "fit": 1}, "method": "One abrupt interface between two stoichiometric slabs in vacuum, at 0 K, with the film strained to the substrate. Indices are on the axes of each space group's standard setting. Each crystal was relaxed beforehand in r²SCAN+rVV10 in VASP. The learned potential PET-MAD ranked its faces and endings, and with D3 chose the arrangement, and but for magnetic metals and some other magnets set the film's thinning and inner displacements and each slab's far face, which DFT holds as they are. r²SCAN+rVV10 in our DFT code (PAW, 480 eV, dipole correction) relaxed up to 6 Å on each side of the interface, and the same atoms of each slab alone, for up to three pairs of endings. The values are those of the pair with the highest work of separation less the cost of its two cuts, which is the potential's less what the bare slabs gain in DFT. Band edges are those of the unstrained bulk crystals in HSE06, plus any spin–orbit shift from r²SCAN in VASP, lined up by the atoms' potentials in each slab's middle, and followed to the interface along any field there.", "check_against_measurements": {"summary": "The barriers were compared with published measurements on 249 pairs, whatever face was measured and with a pair's two barriers related by its measured gap, and were 0.45 eV off for electrons and 0.53 for holes (root mean square), with the largest misses on wide gaps. Their differences between two substrates under one metal beat predicting none, though for electrons only narrowly without the gaps of over 5 eV, but those between two metals on one substrate didn't: they were 0.44 eV off against 0.38, though 70% of those measured at 0.2 eV or more had the right sign. The works were compared with those of 62 pairs, mostly from liquid drops on ceramics or glass and then raised by 28% (the median by which the solid metals' calculated surface energies exceed their liquids' measured surface tensions), and were 0.76 J/m² too high on average, most of all on nitrides, SiC and diamond, and their differences were worse than predicting none (1.04 against 0.54 J/m²). The dipole is unchecked. Where two metals' barriers were calculated to differ by 0.65 eV or more, the measured difference was typically a third of that, so a ranking of metals is the calculation's, and may not hold in real contacts. The 25 electron barriers that were calculated at 0.6 eV or less, with 1.5 eV or more for holes, were 0.5 eV too low on average. About a fifth of the library was added after this comparison: most of its magnets, ordered alloys and semimetals, every crystal of over 24 atoms, and those with Pr, Nd or a noble gas. Eleven electron barriers with those metals, seven of them Cr's, were then 0.77 eV off, or 0.43 without Cr on BN, which was 2.2 eV too low. Three more were stopped unfinished.", "properties": {"electron barrier": {"bar": "missed, with an error in a change of substrate of 0.63 eV, against a bar of 0.40 and 1.31 for predicting no change", "least_change_taken_as_resolved": "0.65 eV"}, "hole barrier": {"bar": "missed, with an error in a change of substrate of 0.80 eV, against a bar of 0.40 and 1.71 for predicting no change", "least_change_taken_as_resolved": "0.8 eV"}}, "failed": {"a barrier's change between two metals on one substrate": "an error of 0.44 eV, against a bar of 0.40 and 0.38 for predicting no change", "work of separation": "an error in a change of 1.04 J/m², against a bar of 0.45 and 0.54 for predicting no change"}}, "known_limit": "Against measurements of liquid metals on crystals with a gap, this method's works of separation did worse than predicting no change. They are those of ideal, clean faces, and can be many times the measured ones, above all on diamond, SiC and nitrides.", "warnings": ["Spin–orbit coupling may close or invert HgCdTe₂'s gap, which these edges don't allow for, so they may be out by a few tenths of an eV.", "Under this face, HgCdTe₂'s ordered cell has planes with unlike shares of Hg and Cd, where a random alloy's are alike. So its bare levels and the values belong to this ordering and ending, and needn't be the alloy's.", "HgCdTe₂ is a small ordered cell, which stands for a crystal whose mixed atoms are usually disordered. Its gap and band edges may differ from a random one's by a few tenths of an eV.", "Nothing tests how far the two crystals would react in time, or whether this interface could be grown. Other faces, endings or oxygen contents can give very different values."], "caution": "Some of these results are doubtful; see the notes after them.", "substrate": {"formula": "HgCdTe2", "space_group": "P-4m2", "lattice_lengths_A": [4.609, 4.609, 6.555], "face": "(100)", "cells_in_the_ending": 1, "outer_planes_before_relaxing": "HgTe, CdTe at 2.3 Å", "on_the_relaxed_bare_face": "each element's outermost atom lies at a depth of 0.0 Å for Te, 0.8 Å for Hg and 2.4 Å for Cd", "hse06_gap_eV": 0.43, "r2scan_rvv10_gap_without_spin_orbit_coupling_eV": 0.29, "spin_orbit_coupling_included": true, "bare_ionisation_energy_eV": 5.21, "bare_electron_affinity_eV": 4.78}, "film": {"formula": "Nb4N5", "space_group": "I4/m", "lattice_lengths_A": [6.866, 6.866, 4.275], "face": "(001)", "cells_in_the_ending": 1, "outer_planes_before_relaxing": "Nb₄N₅, Nb₄N₅ at 2.1 Å", "on_the_relaxed_bare_face": "each element's outermost atom lies at a depth of 0.0 Å for N and 0.5 Å for Nb", "note": "The lattice lengths are the unstrained crystal's, and the bare levels the strained film's.", "bare_work_function_eV": 3.08}, "fit": "2 cells of Nb₄N₅(001) on 3 of HgCdTe₂(100), with [100] along [001], in 90.6 Å² and 168 atoms; the film is strained by +0.7% and −4.5% in the plane and +1.1% along its normal", "values": {"electron_barrier_eV": -0.21, "hole_barrier_eV": 0.64, "work_of_separation_J_per_m2": 0.61, "shortest_distance_across_A": 2.77, "interface_dipole_eV": -1.48}, "standard_errors": {"electron_barrier_eV": 0.21, "hole_barrier_eV": 0.21, "interface_dipole_eV": 0.21}, "definitions": {"electron_barrier_eV": "The substrate's conduction edge less the Fermi level.", "hole_barrier_eV": "The Fermi level less the substrate's valence edge.", "work_of_separation_J_per_m2": "The energy to part the interface into two relaxed slabs, with the film still strained.", "shortest_distance_across_A": "The shortest distance between an atom of the substrate and one of the film.", "interface_dipole_eV": "How far joining raises the film's levels against the substrate's, from where a common vacuum level puts them.", "standard_errors": "Rough allowances for tied endings, a field in a slab, charge in r²SCAN's bands or a semimetal's gap on the k-mesh. They aren't statistical, and leave out the method's own error."}, "search": ["the learned potential PET-MAD, with D3's dispersion, relaxed 32 placings of 2 pairs of endings, and has a work of separation of 0.57 J/m² for this one", "HgCdTe₂ ends, before relaxing and in one cell of its face, in HgTe, CdTe at 2.3 Å", "Nb₄N₅ ends, before relaxing and in one cell of its face, in Nb₄N₅, Nb₄N₅ at 2.1 Å", "HgCdTe₂'s indices are on its ordered cell's axes, and its (100) is the (110) face of its parent zincblende"], "other_endings": ["in the same DFT with HgCdTe₂ ending in CdTe, HgTe at 2.3 Å, which ranks 0.10 J/m² behind: electron barrier −0.57 eV, hole barrier 1.01 eV, dipole −1.01 eV and work of separation 0.51 J/m², with a bare ionisation energy of 5.10 eV for HgCdTe₂ and N–Cd nearest across (its joined cell's furthest atom, of Cd, moved 0.98 Å; less sure, for charge in r²SCAN's own bands and a negative barrier)"], "bonding": "shortest distance across 2.77 Å (Nb–Hg, the film's atom first); contacts within 1.17 times their covalent radii and 0.7 Å of both atoms' shortest: Nb–Hg 2.2 per nm² at 2.77–3.34 Å, Nb–Te 3.3 per nm² at 2.98–3.24 Å", "structure": {"cell_A": [[0.0, 6.555, 0.0], [-13.827, 0.0, 0.0], [0.0, 0.0, 50.4]], "symbols": "Cd Te Hg Te Cd Te Hg Te Cd Te Hg Te Cd Te Hg Te Cd Te Hg Te Cd Te Hg Te Cd Te Hg Te Cd Te Hg Te Cd Te Hg Te Cd Te Hg Te Cd Te Hg Te Cd Te Hg Te Cd Te Hg Te Cd Te Hg Te Cd Te Hg Te Nb Nb Nb Nb N N N N N Nb Nb Nb Nb N N N N N Nb Nb Nb Nb N N N N N Nb Nb Nb Nb N N N N N Nb Nb Nb Nb N N N N N Nb Nb Nb Nb N N N N N Nb Nb Nb Nb N N N N N Nb Nb Nb Nb N N N N N Nb Nb Nb Nb N N N N N Nb Nb Nb Nb N N N N N Nb Nb Nb Nb N N N N N Nb Nb Nb Nb N N N N N", "substrate_atoms": 60, "positions_from_the_learned_potential_A": [[-6.91, 2.85, 8.52], [-9.21, 1.51, 7.7], [-9.22, 0.12, 10.12], [-6.91, 4.98, 10.29], [-6.91, 3.28, 12.54], [-9.22, 1.65, 12.54], [-9.22, 0.0, 14.85], [-6.91, 4.91, 14.85], [-6.91, 3.28, 17.15], [-9.22, 1.65, 17.15], [-9.22, 0.0, 19.46], [-6.91, 4.91, 19.46], [-6.91, 3.28, 21.76], [-9.22, 1.65, 21.76], [-9.22, 0.0, 24.06], [-6.91, 4.91, 24.06], [-6.93, 3.21, 26.32], [-9.19, 1.49, 26.52], [-9.14, 5.91, 28.48], [-6.68, 4.67, 28.71], [-2.3, 2.85, 8.52], [-4.61, 1.51, 7.7], [-4.61, 0.12, 10.12], [-2.3, 4.98, 10.29], [-2.3, 3.28, 12.54], [-4.61, 1.65, 12.54], [-4.61, 0.0, 14.85], [-2.3, 4.91, 14.85], [-2.3, 3.28, 17.15], [-4.61, 1.65, 17.15], [-4.61, 0.0, 19.46], [-2.3, 4.91, 19.46], [-2.3, 3.28, 21.76], [-4.61, 1.65, 21.76], [-4.61, 0.0, 24.06], [-2.3, 4.91, 24.06], [-2.4, 3.44, 26.49], [-4.58, 1.71, 26.28], [-4.82, 0.7, 28.92], [-2.41, 5.21, 28.7], [-11.52, 2.85, 8.52], [-13.82, 1.51, 7.7], [-13.82, 0.12, 10.12], [-11.52, 4.98, 10.29], [-11.52, 3.28, 12.54], [0.0, 1.65, 12.54], [0.0, 0.0, 14.85], [-11.52, 4.91, 14.85], [-11.52, 3.28, 17.15], [0.0, 1.65, 17.15], [0.0, 0.0, 19.46], [-11.52, 4.91, 19.46], [-11.52, 3.28, 21.76], [0.0, 1.65, 21.76], [0.0, 0.0, 24.06], [-11.52, 4.91, 24.06], [-11.37, 3.25, 26.34], [-0.01, 1.9, 26.21], [-0.07, 6.35, 27.91], [-11.73, 4.81, 28.69], [-9.46, 1.12, 42.28], [-11.0, 4.94, 42.28], [-12.38, 2.26, 42.3], [-8.09, 3.81, 42.3], [-10.23, 3.03, 42.7], [-8.96, 5.67, 42.48], [-11.51, 0.4, 42.48], [-7.46, 1.75, 42.48], [-13.01, 4.31, 42.48], [-12.98, 4.42, 40.27], [-7.48, 1.64, 40.27], [-8.76, 5.67, 40.28], [-11.72, 0.39, 40.28], [-13.69, 6.31, 40.24], [-12.3, 2.4, 40.31], [-8.16, 3.67, 40.31], [-10.86, 4.94, 40.3], [-9.61, 1.13, 40.31], [-9.48, 1.16, 38.13], [-10.98, 4.91, 38.13], [-12.23, 2.36, 38.14], [-8.25, 3.71, 38.14], [-10.23, 3.03, 38.12], [-8.92, 5.68, 38.12], [-11.54, 0.39, 38.12], [-7.39, 1.72, 38.12], [-13.07, 4.35, 38.12], [-12.94, 4.44, 35.96], [-7.52, 1.63, 35.98], [-8.77, 5.64, 35.98], [-11.71, 0.43, 35.97], [-13.7, 6.31, 35.98], [-12.38, 2.4, 36.02], [-8.09, 3.67, 36.03], [-10.86, 4.99, 36.03], [-9.61, 1.08, 36.02], [-9.52, 1.16, 33.85], [-10.95, 4.92, 33.88], [-12.22, 2.4, 33.84], [-8.25, 3.68, 33.87], [-10.23, 3.04, 33.89], [-8.86, 5.68, 33.84], [-11.61, 0.4, 33.82], [-7.41, 1.68, 33.84], [-13.06, 4.41, 33.79], [-12.84, 4.4, 31.77], [-7.57, 1.66, 31.86], [-8.87, 5.56, 31.84], [-11.56, 0.52, 31.83], [-13.61, 6.33, 31.44], [-12.4, 2.38, 31.66], [-8.08, 3.67, 31.72], [-10.87, 5.02, 31.73], [-9.56, 1.03, 31.65], [-2.55, 1.12, 42.28], [-4.09, 4.94, 42.28], [-5.47, 2.26, 42.3], [-1.18, 3.81, 42.3], [-3.32, 3.03, 42.7], [-2.04, 5.67, 42.48], [-4.59, 0.4, 42.48], [-0.54, 1.75, 42.48], [-6.1, 4.31, 42.48], [-6.07, 4.42, 40.27], [-0.57, 1.64, 40.27], [-1.84, 5.67, 40.28], [-4.81, 0.39, 40.28], [-6.78, 6.31, 40.24], [-5.39, 2.4, 40.31], [-1.25, 3.67, 40.31], [-3.95, 4.94, 40.3], [-2.69, 1.13, 40.31], [-2.56, 1.16, 38.13], [-4.07, 4.91, 38.13], [-5.31, 2.36, 38.14], [-1.34, 3.71, 38.14], [-3.32, 3.03, 38.12], [-2.01, 5.68, 38.12], [-4.62, 0.39, 38.12], [-0.48, 1.72, 38.12], [-6.16, 4.35, 38.12], [-6.02, 4.44, 35.97], [-0.62, 1.64, 35.97], [-1.86, 5.64, 35.95], [-4.79, 0.43, 35.96], [-6.77, 6.31, 35.99], [-5.46, 2.4, 36.01], [-1.18, 3.67, 36.0], [-3.94, 4.99, 36.0], [-2.7, 1.08, 36.01], [-2.61, 1.11, 33.83], [-4.03, 4.95, 33.82], [-5.27, 2.4, 33.84], [-1.35, 3.69, 33.81], [-3.32, 3.03, 33.85], [-1.95, 5.67, 33.77], [-4.69, 0.4, 33.81], [-0.49, 1.67, 33.81], [-6.14, 4.39, 33.82], [-6.05, 4.42, 31.77], [-0.6, 1.61, 31.83], [-2.09, 5.42, 31.65], [-4.61, 0.58, 31.72], [-6.83, 6.33, 31.55], [-5.53, 2.4, 31.69], [-1.1, 3.64, 31.65], [-4.05, 5.02, 31.62], [-2.61, 0.99, 31.64]], "relaxed_positions_A": [[-6.91, 2.85, 8.52], [-9.21, 1.51, 7.7], [-9.22, 0.12, 10.12], [-6.91, 4.98, 10.29], [-6.91, 3.28, 12.54], [-9.22, 1.65, 12.54], [-9.22, 0.0, 14.85], [-6.91, 4.91, 14.85], [-6.91, 3.28, 17.15], [-9.22, 1.65, 17.15], [-9.22, 0.0, 19.46], [-6.91, 4.91, 19.46], [-6.91, 3.28, 21.76], [-9.22, 1.65, 21.76], [-9.22, 0.0, 24.06], [-6.91, 4.91, 24.06], [-6.98, 3.2, 26.34], [-9.21, 1.44, 26.54], [-9.17, 5.74, 28.49], [-6.62, 4.76, 28.67], [-2.3, 2.85, 8.52], [-4.61, 1.51, 7.7], [-4.61, 0.12, 10.12], [-2.3, 4.98, 10.29], [-2.3, 3.28, 12.54], [-4.61, 1.65, 12.54], [-4.61, 0.0, 14.85], [-2.3, 4.91, 14.85], [-2.3, 3.28, 17.15], [-4.61, 1.65, 17.15], [-4.61, 0.0, 19.46], [-2.3, 4.91, 19.46], [-2.3, 3.28, 21.76], [-4.61, 1.65, 21.76], [-4.61, 0.0, 24.06], [-2.3, 4.91, 24.06], [-2.42, 3.42, 26.49], [-4.61, 1.72, 26.25], [-4.76, 0.86, 28.93], [-2.45, 5.19, 28.69], [-11.52, 2.85, 8.52], [-13.82, 1.51, 7.7], [-13.82, 0.12, 10.12], [-11.52, 4.98, 10.29], [-11.52, 3.28, 12.54], [0.0, 1.65, 12.54], [0.0, 0.0, 14.85], [-11.52, 4.91, 14.85], [-11.52, 3.28, 17.15], [0.0, 1.65, 17.15], [0.0, 0.0, 19.46], [-11.52, 4.91, 19.46], [-11.52, 3.28, 21.76], [0.0, 1.65, 21.76], [0.0, 0.0, 24.06], [-11.52, 4.91, 24.06], [-11.37, 3.22, 26.33], [-0.02, 1.89, 26.19], [-0.12, 6.32, 27.86], [-11.79, 4.79, 28.7], [-9.47, 1.15, 42.29], [-11.01, 4.97, 42.29], [-12.39, 2.28, 42.31], [-8.1, 3.83, 42.31], [-10.24, 3.06, 42.71], [-8.97, 5.69, 42.48], [-11.52, 0.42, 42.49], [-7.47, 1.78, 42.49], [-13.02, 4.33, 42.49], [-12.99, 4.45, 40.28], [-7.49, 1.67, 40.28], [-8.77, 5.7, 40.29], [-11.73, 0.41, 40.29], [-13.7, 6.33, 40.25], [-12.31, 2.42, 40.32], [-8.17, 3.69, 40.32], [-10.87, 4.96, 40.31], [-9.62, 1.16, 40.31], [-9.49, 1.18, 38.14], [-10.99, 4.94, 38.14], [-12.24, 2.38, 38.15], [-8.26, 3.73, 38.15], [-10.24, 3.06, 38.13], [-8.93, 5.7, 38.13], [-11.55, 0.42, 38.13], [-7.4, 1.74, 38.12], [-13.08, 4.38, 38.12], [-12.97, 4.47, 35.91], [-7.5, 1.65, 35.94], [-8.75, 5.66, 35.94], [-11.73, 0.46, 35.92], [-13.71, 6.34, 35.97], [-12.38, 2.44, 36.02], [-8.11, 3.68, 36.04], [-10.87, 5.03, 36.04], [-9.6, 1.09, 36.03], [-9.53, 1.2, 33.86], [-10.96, 4.92, 33.87], [-12.2, 2.41, 33.84], [-8.27, 3.73, 33.87], [-10.23, 3.06, 33.86], [-8.9, 5.72, 33.82], [-11.58, 0.41, 33.8], [-7.41, 1.72, 33.82], [-13.08, 4.42, 33.79], [-12.82, 4.45, 31.75], [-7.6, 1.66, 31.83], [-8.86, 5.59, 31.8], [-11.51, 0.58, 31.78], [-13.66, 6.33, 31.42], [-12.44, 2.41, 31.67], [-8.08, 3.7, 31.73], [-10.87, 5.04, 31.71], [-9.6, 1.12, 31.61], [-2.56, 1.15, 42.29], [-4.1, 4.97, 42.29], [-5.48, 2.28, 42.31], [-1.19, 3.83, 42.31], [-3.33, 3.06, 42.71], [-2.06, 5.69, 42.48], [-4.6, 0.42, 42.49], [-0.55, 1.78, 42.49], [-6.11, 4.33, 42.49], [-6.08, 4.45, 40.28], [-0.58, 1.67, 40.28], [-1.85, 5.7, 40.29], [-4.82, 0.41, 40.29], [-6.79, 6.33, 40.25], [-5.4, 2.42, 40.32], [-1.26, 3.69, 40.32], [-3.96, 4.96, 40.31], [-2.7, 1.16, 40.31], [-2.57, 1.18, 38.14], [-4.08, 4.94, 38.14], [-5.32, 2.38, 38.15], [-1.35, 3.73, 38.15], [-3.33, 3.06, 38.13], [-2.02, 5.7, 38.13], [-4.63, 0.42, 38.13], [-0.49, 1.74, 38.12], [-6.17, 4.38, 38.12], [-6.06, 4.46, 35.93], [-0.59, 1.65, 35.91], [-1.85, 5.64, 35.9], [-4.8, 0.47, 35.92], [-6.77, 6.34, 35.98], [-5.45, 2.44, 36.02], [-1.19, 3.68, 36.01], [-3.96, 5.03, 36.01], [-2.69, 1.09, 36.01], [-2.62, 1.16, 33.83], [-4.05, 4.96, 33.83], [-5.27, 2.4, 33.84], [-1.36, 3.72, 33.81], [-3.32, 3.06, 33.82], [-1.98, 5.71, 33.77], [-4.68, 0.4, 33.81], [-0.49, 1.69, 33.79], [-6.17, 4.42, 33.8], [-6.05, 4.47, 31.76], [-0.65, 1.61, 31.81], [-2.09, 5.42, 31.63], [-4.66, 0.64, 31.69], [-6.79, 6.38, 31.55], [-5.52, 2.45, 31.69], [-1.11, 3.66, 31.66], [-4.02, 5.03, 31.61], [-2.64, 1.01, 31.62]], "largest_force_eV_per_A": 0.065}, "notes_on_the_results": {"warnings": ["The Fermi level has reached r²SCAN's own conduction band, whose carriers hold it back, so the barriers are less sure. The edges are read just behind the relaxed atoms.", "A negative barrier's size isn't reliable, since the edges were corrected after the charge had settled, and the k-mesh misses the band's extremum. It means that there is little or no barrier, and that the other is about the gap."]}, "run_times": ["structure search with the learned potential PET-MAD and D3 (168 atoms): 269 s on 16 vCPUs (Intel Xeon).", "r²SCAN+rVV10 potentials and edges of a bulk crystal in our DFT code (4 atoms): 4 s on 16 vCPUs (AMD EPYC).", "HSE06 band edges of a bulk crystal in our DFT code (4 atoms): 8 s on 16 vCPUs (AMD EPYC).", "r²SCAN+rVV10 relaxation of a slab in our DFT code, 5 runs (60 to 168 atoms): 205 to 3,677 s each on 16 vCPUs (Intel Xeon).", "r²SCAN+rVV10 single point of a slab in our DFT code, 5 runs (60 to 168 atoms): 78 to 730 s each on 16 vCPUs (AMD EPYC, Intel Xeon)."]}